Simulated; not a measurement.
{"formula": "Mg2(SeO3)F2", "space_group": "Pnma", "property": "phonon spectrum", "method": {"name": "harmonic phonons by finite displacements in r²SCAN", "program": "The DFT code for the forces and phonopy 4.13 for the interpolation, with our own scripts for the force constants and sums", "known_error": "In our tests of r²SCAN on insulators without moments, the highest optical frequency at Γ, without any longitudinal shift, was typically 1.3% from the measured one (91 crystals) and the entropy at 298 K 1.2% (62), with nine in ten within about 6 and 4%, but one soft polar mode was 30% too low."}, "notes": ["The force constants are from frozen waves at 12 distinct wavevectors, on a superlattice that is at least 14 Å across.", "The LO–TO splitting is from Born charges and ε∞ found by perturbation theory with r²SCAN.", "The sums over the modes are given whether or not the crystal survives to each temperature, and leave out anharmonicity and thermal expansion.", "An instability between the calculated wavevectors could be missed, as could a weak one to a uniform strain.", "The Debye temperature is that of a Debye spectrum with the same mean frequency, and can lie far from the usual one, which rests on the sound waves.", "The dispersion's lines are in the reciprocal axes of the conventional cell, and run from Γ up to the wave that doubles the primitive cell. A point with * is interpolated, which is least sure for the lowest branches, and can make a real mode imaginary. At ζ = 0 the longitudinal modes have their shift for that direction. Only the lowest and the highest modes are listed, and … stands for the rest.", "Wavevectors q are in the reciprocal axes of the conventional cell.", "The remaining notes are on the crystal's structure and ground state.", "The gap in r²SCAN is typically 20 to 30% too narrow, by our tests."], "values": {"has_imaginary_modes": false, "highest_frequency_cm-1": 870, "optical_frequencies_at_gamma_cm-1": [99, 117, 118, 122, 131, 137, 138, 146, 153, 155, 159, 169, 176, 178, 180, 189, 193, 199, 200, 204, 209, 218, 220, 223, 223, 238, 238, 239, 243, 253, 262, 272, 278, 278, 281, 287, 292, 293, 299, 307, 311, 314, 318, 319, 329, 330, 340, 345, 352, 358, 358, 363, 365, 377, 378, 379, 383, 386, 393, 404, 405, 412, 412, 417, 420, 423, 446, 447, 448, 451, 457, 462, 464, 486, 498, 500, 500, 503, 518, 524, 533, 689, 690, 711, 727, 739, 751, 815, 837, 839, 854, 859, 867], "frequencies_at_zone_boundary_cm-1": {"q = (0, 1/2, 0)": [60, 60, 63, 63, 112, 112, 123, 123, 138, 138, 153, 153, 163, 163, 164, 164, 179, 179, 188, 188, 197, 197, 217, 217, 219, 219, 229, 229, 237, 237, 251, 251, 257, 257, 264, 264, 275, 275, 290, 290, 292, 292, 300, 300, 308, 308, 343, 343, 345, 345, 358, 358, 363, 363, 366, 366, 379, 379, 388, 388, 391, 391, 399, 399, 415, 415, 418, 418, 438, 438, 451, 451, 465, 465, 466, 466, 497, 497, 499, 499, 521, 521, 526, 526, 689, 689, 715, 715, 777, 777, 840, 840, 857, 857, 859, 859], "q = (1/2, 0, 0)": [79, 79, 82, 82, 113, 113, 121, 121, 143, 143, 143, 143, 156, 156, 168, 168, 188, 188, 203, 203, 205, 205, 207, 207, 228, 228, 229, 229, 233, 233, 247, 247, 264, 264, 268, 268, 273, 273, 285, 285, 308, 308, 308, 308, 313, 313, 332, 332, 335, 335, 339, 339, 351, 351, 377, 377, 385, 385, 389, 389, 392, 392, 392, 392, 396, 396, 420, 420, 430, 430, 445, 445, 458, 458, 472, 472, 489, 489, 505, 505, 513, 513, 539, 539, 707, 707, 738, 738, 745, 745, 837, 837, 844, 844, 870, 870], "q = (1/2, 1/2, 0)": [93, 93, 93, 93, 106, 106, 106, 106, 153, 153, 153, 153, 164, 164, 164, 164, 182, 182, 182, 182, 214, 214, 214, 214, 231, 231, 231, 231, 240, 240, 240, 240, 256, 256, 256, 256, 282, 282, 282, 282, 300, 300, 300, 300, 330, 330, 330, 330, 344, 344, 344, 344, 363, 363, 363, 363, 386, 386, 386, 386, 393, 393, 393, 393, 400, 400, 400, 400, 437, 437, 437, 437, 470, 470, 470, 470, 500, 500, 500, 500, 523, 523, 523, 523, 712, 712, 712, 712, 796, 796, 796, 796, 864, 864, 864, 864], "q = (0, 1/2, 1/2)": [96, 96, 107, 107, 116, 116, 119, 119, 146, 146, 155, 155, 166, 166, 175, 175, 185, 185, 189, 189, 200, 200, 202, 202, 210, 210, 214, 214, 227, 227, 243, 243, 250, 250, 254, 254, 273, 273, 275, 275, 293, 293, 299, 299, 322, 322, 324, 324, 328, 328, 343, 343, 369, 369, 374, 374, 378, 378, 385, 385, 401, 401, 406, 406, 421, 421, 421, 421, 443, 443, 457, 457, 459, 459, 459, 459, 489, 489, 499, 499, 531, 531, 541, 541, 707, 707, 708, 708, 784, 784, 789, 789, 849, 849, 861, 861], "q = (0, 0, 1/2)": [96, 96, 104, 104, 110, 110, 133, 133, 140, 140, 151, 151, 166, 166, 174, 174, 177, 177, 183, 183, 188, 188, 205, 205, 208, 208, 230, 230, 236, 236, 241, 241, 254, 254, 260, 260, 265, 265, 278, 278, 289, 289, 304, 304, 321, 321, 328, 328, 335, 335, 337, 337, 351, 351, 374, 374, 379, 379, 391, 391, 399, 399, 410, 410, 412, 412, 438, 438, 442, 442, 448, 448, 460, 460, 462, 462, 487, 487, 510, 510, 515, 515, 551, 551, 706, 706, 717, 717, 744, 744, 826, 826, 837, 837, 862, 862], "q = (1/2, 1/2, 1/2)": [106, 106, 106, 106, 114, 114, 114, 114, 152, 152, 152, 152, 180, 180, 180, 180, 190, 190, 190, 190, 198, 198, 198, 198, 217, 217, 217, 217, 233, 233, 233, 233, 255, 255, 255, 255, 288, 288, 288, 288, 301, 301, 301, 301, 319, 319, 319, 319, 337, 337, 337, 337, 356, 356, 356, 356, 385, 385, 385, 385, 396, 396, 396, 396, 416, 416, 416, 416, 445, 445, 445, 445, 465, 465, 465, 465, 501, 501, 501, 501, 531, 531, 531, 531, 708, 708, 708, 708, 784, 784, 784, 784, 857, 857, 857, 857], "q = (1/2, 0, 1/2)": [106, 106, 108, 108, 117, 117, 123, 123, 135, 135, 153, 153, 159, 159, 172, 172, 190, 190, 198, 198, 199, 199, 208, 208, 217, 217, 222, 222, 230, 230, 239, 239, 240, 240, 272, 272, 282, 282, 296, 296, 296, 296, 297, 297, 326, 326, 330, 330, 333, 333, 339, 339, 346, 346, 348, 348, 381, 381, 387, 387, 391, 391, 403, 403, 419, 419, 423, 423, 428, 428, 459, 459, 462, 462, 474, 474, 490, 490, 509, 509, 516, 516, 539, 539, 708, 708, 716, 716, 745, 745, 824, 824, 836, 836, 864, 864]}, "dispersion_cm-1": {"(ζ, 0, 0)": {"ζ = 0": [0, 0, 0, 99, 117, 118, 122, 131, 137, 140, 146, 153, 159, 162, 169, 176, 178, "…", 839, 854, 859, 866, 867], "ζ = 1/4*": [41, 45, 68, 100, 110, 114, 130, 131, 135, 141, 141, 143, 163, 163, 164, "…", 840, 850, 852, 868, 869], "ζ = 1/2": [79, 79, 82, 82, 113, 113, 121, 121, 143, 143, 143, 143, 156, 156, 168, 168, 188, 188, 203, 203, 205, 205, 207, 207, 228, 228, 229, 229, 233, 233, "…", 738, 738, 745, 745, 837, 837, 844, 844, 870, 870]}, "(0, ζ, 0)": {"ζ = 0": [0, 0, 0, 99, 117, 118, 124, 131, 137, 138, 146, 153, 155, 159, 169, 176, 178, "…", 839, 843, 854, 859, 867], "ζ = 1/4*": [31, 32, 58, 86, 95, 120, 128, 133, 136, 142, 151, 155, 156, 164, 166, "…", 842, 848, 855, 858, 865], "ζ = 1/2": [60, 60, 63, 63, 112, 112, 123, 123, 138, 138, 153, 153, 163, 163, 164, 164, 179, 179, 188, 188, 197, 197, 217, 217, 219, 219, 229, 229, 237, 237, "…", 715, 715, 777, 777, 840, 840, 857, 857, 859, 859]}, "(0, 0, ζ)": {"ζ = 0": [0, 0, 0, 99, 117, 120, 122, 131, 137, 138, 146, 153, 155, 159, 169, 177, 178, "…", 837, 854, 854, 859, 867], "ζ = 1/4": [56, 59, 79, 116, 116, 122, 122, 134, 135, 140, 143, 151, 157, 159, 170, "…", 835, 846, 847, 858, 866], "ζ = 1/2": [96, 96, 104, 104, 110, 110, 133, 133, 140, 140, 151, 151, 166, 166, 174, 174, 177, 177, 183, 183, 188, 188, 205, 205, 208, 208, 230, 230, 236, 236, "…", 717, 717, 744, 744, 826, 826, 837, 837, 862, 862]}}, "density_of_states": {"bin_width_cm-1": 50, "percent_of_modes": [0, 3, 8, 11, 12, 9, 11, 11, 9, 7, 6, 0, 0, 1, 4, 2, 3, 3]}, "mean_frequency_cm-1": 363, "mean_frequency_by_element_cm-1": {"Mg": 324, "Se": 271, "O": 462, "F": 302}, "debye_temperature_of_the_mean_frequency_K": 697, "widest_gap_cm-1": 117, "branch_groups": [{"branches": 84, "range_cm-1": [0, 572], "kinetic_energy_percent": {"O": 31, "F": 28, "Mg": 28, "Se": 12}}, {"branches": 12, "range_cm-1": [689, 870], "kinetic_energy_percent": {"O": 84, "Se": 14}}], "zero_point_energy_meV_per_atom": 67.6, "vibrational_free_energy_meV_per_atom": {"50 K": 68, "100 K": 66, "200 K": 59, "298 K": 43, "600 K": -39, "1000 K": -204}, "vibrational_entropy_J_per_K_mol_atoms": {"50 K": 0.7, "100 K": 3.7, "200 K": 11.4, "298 K": 18.2, "600 K": 33.2, "1000 K": 45.3}, "isochoric_heat_capacity_J_per_K_mol_atoms": {"50 K": 2.0, "100 K": 7.2, "200 K": 15.1, "298 K": 19.1, "600 K": 23.1, "1000 K": 24.2}, "isochoric_specific_heat_at_298_K_J_per_g_K": 0.714, "mean_on_site_force_constant_N_per_m": {"Mg": 167, "Se": 586, "O": 254, "F": 116}, "rms_displacement_along_one_axis_at_298_K_Å": {"Mg": 0.078, "Se": 0.07, "O": 0.088, "F": 0.09}, "rms_displacement_along_one_axis_at_0_K_Å": {"Mg": 0.05, "Se": 0.036, "O": 0.057, "F": 0.059}, "rms_displacement_by_axis_at_298_K_Å": {"Mg": {"a": 0.077, "b": 0.078, "c": 0.078}, "Se": {"a": 0.073, "b": 0.064, "c": 0.073}, "O": {"a": 0.095, "b": 0.074, "c": 0.094}, "F": {"a": 0.076, "b": 0.105, "c": 0.087}}}, "structure": {"cell": {"a": 7.156, "b": 10.107, "c": 5.193}, "sites": [["Mg", "8d", 0.0938, 0.0629, 0.2469], ["Se", "4c", 0.3193, 0.25, 0.8477], ["O", "4c", 0.163, 0.25, 0.1027], ["O", "8d", 0.0407, 0.621, 0.4273], ["F", "8d", 0.159, 0.5417, 0.9251]], "relaxed_in": "r²SCAN", "starting_structure": "a guess, made by putting other elements into another crystal's structure, and relaxing or resizing it with learned potentials"}, "ground_state": {"method": "r²SCAN", "program": "dft", "energy_above_hull_meV_per_atom": 0, "magnetic_order": "none"}, "notes_on_the_results": {"notes": ["The optical frequencies at Γ are without the shift of the longitudinal modes, which takes none above the highest.", "The zone's boundary is listed only where a wave doubles the cell. The softest mode there has 36% of its kinetic energy on Se, 24% on Mg, 22% on O and 18% on F, and moves the atoms mostly along c."]}, "run_times": {"this_property": ["r²SCAN single point (32 atoms, 32 k-points): 18 s on 4 vCPUs (Intel Xeon).", "r²SCAN single point, 164 runs: from 5 s (32 atoms, 32 k-points) to 92 s (128 atoms, 2×2×2 k-mesh) on 16 vCPUs, summing to 71 min.", "r²SCAN DFPT permittivity and Born charges with their ground state (32 atoms, 36 k-points, further k-points of its own for the field's response): 17 s on 16 vCPUs (Intel Xeon).", "phonopy, phonon spectrum and thermal properties from given force constants (32 atoms): 13 s on 4 vCPUs (Intel Xeon).", "phonopy, phonon density of states from given force constants (32 atoms): 3 s on 4 vCPUs (Intel Xeon).", "phonopy, phonon dispersion from given force constants (32 atoms): 2 s on 4 vCPUs (Intel Xeon).", "Together these used 19 vCPU-hours."]}}